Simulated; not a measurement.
{"property": "how strain changes a point defect's energies", "host": "wurtzite AlN", "formula": "AlN", "defect": "an interstitial N", "symbol": "N_i", "method": "Plane-wave PAW DFT, in a supercell of 300 sites with one k-point at Γ, Gaussian smearing of 0.01 eV and no symmetry, at 0 K and without vibrations, dispersion or spin–orbit coupling. Each charge starts from its own lowest site, structure and spin, which a search of many sites, rebonded shapes and random moves had found in r²SCAN and HSE06, without strain and with an older build. HSE06 relaxed the atoms to 0.005 eV/Å without strain, and to 0.01 at each strain of the series. DD-r²SCAN and r²SCAN each moved the atoms again, without strain. Each method has its own lattice and elastic constants, and its cutoff's middle is 510 eV in HSE06, 570 eV in DD-r²SCAN and 570 eV in r²SCAN. DD-r²SCAN is a dielectric-dependent global hybrid on r²SCAN, whose 23.6% of exact exchange is the inverse of r²SCAN's optical permittivity. G₀W₀ gives only the slope of the host's gap, on r²SCAN's orbitals and lattice and among 6×6×2 k-points, and warned that its gap or screening isn't converged. Each relaxed cell was searched for lower electronic states, with an open shell's net spin held. A strained one starts from the unstrained structure and magnetic order, so another form may come lower under strain. Dipoles come from the stress less the perfect supercell's, averaged over the defect's own symmetry. Charged formation energies have Kumagai and Oba's correction, with r²SCAN's static permittivity and its slope in the strain. Their dipoles take the band edge's own slope, in place of the program's estimated offset.", "known_error": "Against measurements, and as a share of their mean size, HSE06 missed the volumes of 12 dopants in Si, Ge, GaAs and diamond by 20% on average, the pressure shifts of 16 levels in Si, Ge, GaAs and InP by 19%, and the traceless dipoles of 6 defects in Si and diamond by 26%, with every clear sign right. Most of those levels' shifts are largely the band's own. No other host was checked, and so no oxide or nitride.", "definitions": "Strain and stress are positive in tension. The conventional cell's a lies along x and its b in the plane of x and y, and tensors are listed as xx, yy, zz, yz, xz and xy. The elastic dipole is minus the formation energy's slope in the strain, with the atoms' chemical potentials fixed. The relaxation volume is that energy's slope in the pressure, where 1 Å³ is 6.24 meV/GPa. It's the crystal's change of volume at a fixed number of sites. An atom's listed neighbours are only its nearest, and may leave out bonds that are over about a tenth longer. A charged defect's values depend on where its electrons go, and have the Fermi level tied to the valence band's top unless they name the conduction band. Where a strain splits either edge, dipoles and slopes take its mean, while the series takes the highest valence state and the lowest conduction one. Under biaxial strain the crystal is a film on the named plane with a free face, and under uniaxial stress a bar along the named direction with free sides, both by linear elasticity. Slopes are for the printed orientation under each equivalent plane or direction. The series takes at each sign the one that lowers the energy most, as if the defect could turn. Each charge is oriented and turned by itself, so the difference of two charges' printed slopes needn't be a level's. The values hold only for the printed form and its copies under the host's symmetry. Any form on an unlike site or along an unlike bond (basal instead of along c, or the reverse) wasn't strained, though it can lie close in energy and have slopes of the other sign.", "notes": ["By the search it can also take the charge -3, +2 and +3, at which it wasn't strained."], "host_crystal": {"space_group": "P6_3mc", "a_b_c_Å": {"HSE06": [3.105, 3.105, 4.968], "DD-r²SCAN": [3.094, 3.094, 4.951], "r²SCAN": [3.107, 3.107, 4.979]}, "volume_per_atom_Å3": {"HSE06": 10.37, "DD-r²SCAN": 10.26, "r²SCAN": 10.41}, "bulk_modulus_GPa": {"HSE06": 212, "DD-r²SCAN": 220, "r²SCAN": 210}, "elastic_constants_in_HSE06_GPa": {"C11": 406, "C12": 140, "C13": 110, "C33": 381, "C44": 123, "C66": 133}, "band_gap_eV": {"HSE06": 5.62, "DD-r²SCAN": 6.79, "r²SCAN": 4.91}, "gap_under_pressure_meV_per_GPa": {"HSE06": 43.7, "DD-r²SCAN": 43.8, "r²SCAN": 42.1, "G₀W₀": 47.5}, "dipole_to_add_per_unit_charge_for_the_conduction_band_in_HSE06_eV": [12.2, 12.2, 4.4, 0.0, 0.0, 0.0]}, "states": [{"charge": 1, "net_spin_μB": 2, "structure_in_HSE06": {"point_group_within_0.04_Å": "m", "in_words": "One N has 1 N at 1.26 Å and 2 Al at 1.89 Å, and lies 0.63 Å from a site of N, which in the perfect crystal has 4 neighbours at a mean 1.89 Å. One N has 1 N at 1.26 Å and 2 Al at 1.89 to 1.92 Å, and lies 0.64 Å from a site of N, which in the perfect crystal has 4 neighbours at a mean 1.89 Å. The host's other largest moves are Al by 0.39 Å, Al by 0.32 Å and Al by 0.32 Å. The largest moments, in μB, are 0.76 on N and 0.72 on N.", "nearest_atoms_Å": ["N 0.00 -0.51 0.38", "N 0.00 0.51 -0.38", "Al 1.76 -1.07 0.75", "Al -1.76 -1.07 0.75", "Al 0.00 2.10 0.64", "Al 0.00 0.10 -2.25"]}, "Bader_charges_and_volumes_in_HSE06": "N -0.96 e and 11.3 Å³; N -0.90 e and 11.3 Å³; the perfect host's Al +2.48 e and 3.7 Å³; the perfect host's N -2.48 e and 17.0 Å³", "elastic_dipole_eV": {"HSE06": [9.2, 16.1, 19.9, -3.9, 0.0, 0.0], "DD-r²SCAN": [9.4, 16.6, 20.4, -4.1, 0.0, 0.0], "r²SCAN": [9.2, 16.2, 20.0, -3.9, 0.0, 0.0]}, "relaxation_volume_Å3": {"HSE06": 11.6, "DD-r²SCAN": 11.5, "r²SCAN": 11.8}, "relaxation_volume_with_the_Fermi_level_at_the_conduction_band_Å3": {"HSE06": 18.6, "DD-r²SCAN": 18.5, "r²SCAN": 18.6}, "slopes_of_the_formation_energy": {"meV_per_%_of_biaxial_strain": {"(0 0 1)": {"HSE06": -138, "DD-r²SCAN": -145, "r²SCAN": -143}}, "meV_per_%_of_strain_under_uniaxial_stress": {"[1 0 0]": {"HSE06": -4, "DD-r²SCAN": -5, "r²SCAN": -6}, "[1 1 0], [0 1 0]": {"HSE06": -71, "DD-r²SCAN": -75, "r²SCAN": -73}}}}, {"charge": 0, "net_spin_μB": 1, "structure_in_HSE06": {"point_group_within_0.04_Å": "m", "in_words": "One N has 1 N at 1.36 Å and 2 Al at 1.83 to 1.84 Å, and lies 0.64 Å from a site of N, which in the perfect crystal has 4 neighbours at a mean 1.89 Å. One N has 1 N at 1.36 Å and 2 Al at 1.84 Å, and lies 0.75 Å from a site of N, which in the perfect crystal has 4 neighbours at a mean 1.89 Å. The largest moments, in μB, are 0.52 on N and 0.22 on N.", "nearest_atoms_Å": ["N 0.00 -0.42 -0.53", "N 0.00 0.42 0.53", "Al 0.00 -1.96 0.47", "Al 0.00 0.02 -2.32", "Al 1.69 1.14 0.59", "Al -1.69 1.14 0.59"]}, "Bader_charges_and_volumes_in_HSE06": "N -1.14 e and 11.8 Å³; N -1.46 e and 12.2 Å³", "elastic_dipole_eV": {"HSE06": [12.0, 20.0, 11.9, 2.6, 0.0, 0.0], "DD-r²SCAN": [12.0, 20.2, 12.7, 2.7, 0.0, 0.0], "r²SCAN": [11.8, 19.8, 12.1, 2.6, 0.0, 0.0]}, "relaxation_volume_Å3": {"HSE06": 10.9, "DD-r²SCAN": 10.8, "r²SCAN": 11.0}, "slopes_of_the_formation_energy": {"meV_per_%_of_biaxial_strain": {"(0 0 1)": {"HSE06": -251, "DD-r²SCAN": -250, "r²SCAN": -249}}, "meV_per_%_of_strain_under_uniaxial_stress": {"[1 0 0]": {"HSE06": -37, "DD-r²SCAN": -37, "r²SCAN": -38}, "[1 1 0], [0 1 0]": {"HSE06": -115, "DD-r²SCAN": -115, "r²SCAN": -114}}}}, {"charge": -1, "net_spin_μB": 0, "structure_in_HSE06": {"point_group_within_0.1_Å": "m", "in_words": "One N has 1 N at 1.48 Å and 3 Al at 1.80 to 1.86 Å, and lies 0.66 Å from a site of N, which in the perfect crystal has 4 neighbours at a mean 1.89 Å. One N lies between the sites, with 1 N at 1.48 Å, 1 Al at 1.75 Å and 3 Al at 2.02 Å. The host's other largest moves are Al by 0.34 Å.", "nearest_atoms_Å": ["N 0.39 -0.23 -0.59", "N -0.39 0.23 0.59", "Al -1.91 1.10 0.51", "Al -0.04 0.02 -2.32", "Al -0.06 -1.75 0.37", "Al 1.49 0.93 0.37", "Al -0.13 0.07 2.58"]}, "Bader_charges_and_volumes_in_HSE06": "N -1.67 e and 12.6 Å³; N -1.69 e and 12.4 Å³", "elastic_dipole_eV": {"HSE06": [20.9, 15.6, 5.4, 0.9, -1.6, -4.6], "DD-r²SCAN": [21.4, 15.9, 5.8, 1.0, -1.6, -4.7], "r²SCAN": [20.7, 15.3, 5.5, 0.9, -1.5, -4.6]}, "relaxation_volume_Å3": {"HSE06": 10.1, "DD-r²SCAN": 10.0, "r²SCAN": 10.2}, "relaxation_volume_with_the_Fermi_level_at_the_conduction_band_Å3": {"HSE06": 3.1, "DD-r²SCAN": 3.0, "r²SCAN": 3.4}, "slopes_of_the_formation_energy": {"meV_per_%_of_biaxial_strain": {"(0 0 1)": {"HSE06": -334, "DD-r²SCAN": -341, "r²SCAN": -330}}, "meV_per_%_of_strain_under_uniaxial_stress": {"[1 0 0], [0 1 0]": {"HSE06": -153, "DD-r²SCAN": -156, "r²SCAN": -152}, "[1 1 0]": {"HSE06": -50, "DD-r²SCAN": -51, "r²SCAN": -49}}}}], "levels": [{"transition": "(+1/0)", "above_the_valence_band_eV": {"HSE06": 2.2, "DD-r²SCAN": 2.74, "r²SCAN": 1.69}, "growth_of_its_distance_from_the_valence_band_meV_per_GPa": {"HSE06": -4, "DD-r²SCAN": -4, "r²SCAN": -5}, "growth_of_its_distance_from_the_conduction_band_meV_per_GPa": {"HSE06": 48, "DD-r²SCAN": 48, "r²SCAN": 47}}, {"transition": "(0/-1)", "above_the_valence_band_eV": {"HSE06": 2.69, "DD-r²SCAN": 3.22, "r²SCAN": 2.13}, "growth_of_its_distance_from_the_valence_band_meV_per_GPa": {"HSE06": -5, "DD-r²SCAN": -5, "r²SCAN": -5}, "growth_of_its_distance_from_the_conduction_band_meV_per_GPa": {"HSE06": 49, "DD-r²SCAN": 48, "r²SCAN": 47}}], "agreement_of_the_methods": "Each of the defect's volumes and slopes has 3 methods. Of the 17 that aren't close to zero, they agree on every sign, and their range is a median 3% of the largest size. They agree on the order of the charges' volumes.", "series_in_HSE06": {"hydrostatic_pressure": {"volume_change_%": [-1.5, 0.0, 1.5], "pressure_GPa": [3.27, 0.0, -3.08], "band_gap_eV": [5.761, 5.623, 5.485], "charge_+1": {"change_in_formation_energy_meV": [234, 0, -227], "the_same_at_the_conduction_band_meV": [372, 0, -364], "mean_distance_from_N_to_its_1_nearest_N_Å": [1.259, 1.26, 1.262]}, "charge_0": {"change_in_formation_energy_meV": [220, 0, -214], "mean_distance_from_N_to_its_1_nearest_N_Å": [1.358, 1.359, 1.361]}, "charge_-1": {"change_in_formation_energy_meV": [202, 0, -198], "mean_distance_from_N_to_its_1_nearest_N_Å": [1.48, 1.484, 1.487]}, "(+1/0)_above_the_valence_band_eV": [2.181, 2.196, 2.209], "(0/-1)_above_the_valence_band_eV": [2.671, 2.688, 2.704]}, "biaxial_strain_on_(0 0 1)": {"strain_%": [-2.0, -1.0, 0.0, 1.0, 2.0], "stress_GPa": [-10.51, -5.05, 0.0, 4.65, 8.92], "volume_change_per_unit_strain": 1.42, "band_gap_eV": [6.014, 5.84, 5.623, 5.405, 5.189], "rise_of_the_valence_top_beyond_its_mean_slope_meV": [28, -2, 0, -4, -15], "charge_+1": {"change_in_formation_energy_meV": [288, 132, 0, -143, -295], "the_same_at_the_conduction_band_meV": [679, 350, 0, -361, -729], "mean_distance_from_N_to_its_1_nearest_N_Å": [1.258, 1.259, 1.26, 1.261, 1.262]}, "charge_0": {"change_in_formation_energy_meV": [312, 198, 0, -262, -535], "mean_distance_from_N_to_its_1_nearest_N_Å": [1.358, 1.361, 1.359, 1.359, 1.359]}, "charge_-1": {"change_in_formation_energy_meV": [604, 328, 0, -336, -677], "mean_distance_from_N_to_its_1_nearest_N_Å": [1.482, 1.483, 1.484, 1.483, 1.482]}, "(+1/0)_above_the_valence_band_eV": [2.221, 2.261, 2.196, 2.077, 1.955], "(0/-1)_above_the_valence_band_eV": [2.979, 2.818, 2.688, 2.614, 2.546]}, "uniaxial_stress_along_[1 0 0]_unless_another_is_named": {"strain_%": [-1.0, 0.0, 1.0], "stress_GPa": [-3.53, 0.0, 3.35], "volume_change_per_unit_strain": 0.51, "band_gap_eV": [5.698, 5.623, 5.544], "charge_+1": {"direction": ["[1 0 0]", null, "[1 1 0]"], "change_in_formation_energy_meV": [2, 0, -73], "the_same_at_the_conduction_band_meV": [78, 0, -152], "mean_distance_from_N_to_its_1_nearest_N_Å": [1.259, 1.26, 1.26]}, "charge_0": {"direction": ["[1 0 0]", null, "[1 1 0]"], "change_in_formation_energy_meV": [34, 0, -123], "mean_distance_from_N_to_its_1_nearest_N_Å": [1.358, 1.359, 1.358]}, "charge_-1": {"direction": ["[1 1 0]", null, "[1 0 0]"], "change_in_formation_energy_meV": [47, 0, -156], "mean_distance_from_N_to_its_1_nearest_N_Å": [1.482, 1.484, 1.482]}, "(+1/0)_above_the_valence_band_eV": [2.227, 2.196, 2.146], "(0/-1)_above_the_valence_band_eV": [2.702, 2.688, 2.655]}}, "run_times": ["HSE06 relaxation and search for lower states of the perfect supercell, in the DFT code (300 atoms): 30 s on one H100.", "HSE06 relaxation and search for lower states, in the DFT code (301 atoms): 32 s on one H100.", "HSE06 relaxations and searches for lower states under strain of the perfect supercell, in the DFT code, 4 runs (300 atoms): 50 to 97 s each on one H200.", "HSE06 relaxations and searches for lower states under strain, in the DFT code, 2 runs (301 atoms): 178 to 185 s each on one H200.", "HSE06 relaxation and search for lower states, in the DFT code, 2 runs (301 atoms): 34 to 38 s each on one H200.", "HSE06 relaxations and searches for lower states under strain, in the DFT code (301 atoms): 215 s on one H100.", "DD-r²SCAN relaxation and search for lower states of the perfect supercell, in the DFT code (300 atoms): 43 s on one H200.", "DD-r²SCAN relaxation and search for lower states, in the DFT code, 3 runs (301 atoms): 41 to 48 s each on one H200.", "r²SCAN relaxation and search for lower states of the perfect supercell, in the DFT code (300 atoms): 66 s on 16 vCPUs (AMD EPYC).", "r²SCAN relaxation and search for lower states, in the DFT code, 3 runs (301 atoms): 75 to 119 s each on 16 vCPUs (AMD EPYC)."]}